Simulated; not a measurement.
{"series": "Pairs of Li on a site of Zn with a defect on a site of Zn in wurtzite ZnO, at the charge +1", "what_changes": "the partner", "about": "These values are gathered from the members' own records, and the series may have further members that aren't given here. A pair of members is compared in the methods that have both. The methods disagree on it if two put it in opposite orders, each by more than any stated margin, and it's otherwise too close to tell if one is within that margin. Signs are counted likewise. A percentage is null where the mean size is within the margin. Agreement between methods doesn't show that they're right.", "quantities": [{"quantity": "the relaxation volume with the Fermi level tied to the conduction band's edge, in Å³", "methods_and_checks": ["Plane-wave PAW DFT, from supercells' stresses, with each method on its own lattice. Against measurements, and as a share of their mean size, HSE06 missed the volumes of 12 dopants in Si, Ge, GaAs and diamond by 20% on average, the pressure shifts of 16 levels in Si, Ge, GaAs and InP by 19%, and the traceless dipoles of 6 defects in Si and diamond by 26%, with every clear sign right. Most of those levels' shifts are largely the band's own. No other host was checked, and so no oxide or nitride."], "members": [{"member": "Si on a site of Zn", "HSE06": -1.9, "DD-r²SCAN": -2.2, "r²SCAN": -2.7}, {"member": "Sn on a site of Zn", "HSE06": 10.1, "DD-r²SCAN": 9.2, "r²SCAN": 9.2}], "agreement": {"margin": 0.7, "all methods": {"on_each_member's_sign": {"agree": 2, "disagree": 0}, "on_each_pair's_order": {"agree": 1, "disagree": 0}}, "DD-r²SCAN against HSE06": {"on_each_member's_sign": {"agree": 2, "disagree": 0}, "on_each_pair's_order": {"agree": 1, "disagree": 0}, "mean_difference": -0.6, "mean_absolute_difference_as_percent_of_the_mean_size": 10.0, "mean_absolute_difference_in_changes_between_members_as_percent_of_their_mean_size": 5.0}, "r²SCAN against HSE06": {"on_each_member's_sign": {"agree": 2, "disagree": 0}, "on_each_pair's_order": {"agree": 1, "disagree": 0}, "mean_difference": -0.85, "mean_absolute_difference_as_percent_of_the_mean_size": 14.2, "mean_absolute_difference_in_changes_between_members_as_percent_of_their_mean_size": 0.8}}}]}